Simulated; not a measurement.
{"material": "P-4m2 AlInP₂(100) [zincblende (110)] on Fm-3m CeO₂(110)", "family": "junctions of semiconductors and insulators", "design": {"substrate": "CeO2", "film": "AlInP2", "fit": 1}, "method": "One abrupt interface between two stoichiometric slabs in vacuum, at 0 K, with the film strained to the substrate. Indices are on the axes of each space group's standard setting. Each crystal was relaxed beforehand in r²SCAN+rVV10 in VASP. The learned potential PET-MAD ranked its faces and endings, and with D3 chose the arrangement, and but for magnetic metals and some other magnets set the film's thinning and inner displacements and each slab's far face, which DFT holds as they are. r²SCAN+rVV10 in our DFT code (PAW, 480 eV, dipole correction) relaxed up to 6 Å on each side of the interface, and the same atoms of each slab alone, for up to three pairs of endings. The values are those of the pair with the highest work of separation less the cost of its two cuts, which is the potential's less what the bare slabs gain in DFT. Band edges are those of the unstrained bulk crystals in HSE06, plus any spin–orbit shift from r²SCAN in VASP, lined up by the atoms' potentials in each slab's middle, and followed to the interface along any field there.", "check_against_measurements": {"summary": "The valence offsets were compared with published measurements on 103 pairs, whatever face was measured, and the conduction offsets on 40, many of them derived from measured gaps. They were 0.91 and 0.93 eV off (root mean square). Half of the valence offsets were within 0.38 eV, but 19 missed by over 1 eV, and the worst by 3.9 eV. Sorted afterwards, those with a face that is said to be made neutral by a partly filled plane, or with a warning of a field, did no better than predicting no change, and those with a gap of over 6 eV were about 1.2 eV off. The work and the dipole are unchecked. About a fifth of the library was added after this comparison: most of its magnets, ordered alloys and semimetals, every crystal of over 24 atoms, and those with Pr, Nd or a noble gas.", "properties": {"valence offset": {"bar": "missed, with a mean error in a change of 0.92 eV, against a bar of 0.35 and 1.76 for predicting no change", "least_change_taken_as_resolved": "0.95 eV"}, "conduction offset": {"bar": "missed, with a mean error in a change of 0.70 eV, against a bar of 0.35 and 1.42 for predicting no change", "least_change_taken_as_resolved": "0.95 eV"}}}, "warnings": ["Under this face, AlInP₂'s ordered cell has planes with unlike shares of In and Al, where a random alloy's are alike. So its bare levels and the values belong to this ordering and ending, and needn't be the alloy's.", "AlInP₂ is a small ordered cell, which stands for a crystal whose mixed atoms are usually disordered. Its gap and band edges may differ from a random one's by a few tenths of an eV.", "Nothing tests how far the two crystals would react in time, or whether this interface could be grown. Other faces, endings or oxygen contents can give very different values."], "substrate": {"formula": "CeO2", "space_group": "Fm-3m", "lattice_lengths_A": [5.422, 5.422, 5.422], "face": "(110)", "cells_in_the_ending": 1, "outer_planes_before_relaxing": "CeO₂, CeO₂ at 1.9 Å", "on_the_relaxed_bare_face": "each element's outermost atom lies at a depth of 0.0 Å for O and 0.1 Å for Ce", "hse06_gap_eV": 3.48, "r2scan_rvv10_gap_without_spin_orbit_coupling_eV": 2.23, "spin_orbit_coupling_included": true, "bare_ionisation_energy_eV": 6.05, "bare_electron_affinity_eV": 2.57}, "film": {"formula": "AlInP2", "space_group": "P-4m2", "lattice_lengths_A": [4.0, 4.0, 5.688], "face": "(100)", "cells_in_the_ending": 1, "outer_planes_before_relaxing": "AlP, InP at 2.0 Å", "on_the_relaxed_bare_face": "each element's outermost atom lies at a depth of 0.0 Å for P, 0.7 Å for Al and 2.2 Å for In", "note": "The lattice lengths are the unstrained crystal's, and the bare levels the strained film's.", "hse06_gap_eV": 2.19, "r2scan_rvv10_gap_without_spin_orbit_coupling_eV": 1.84, "spin_orbit_coupling_included": true, "bare_ionisation_energy_eV": 5.79, "bare_electron_affinity_eV": 3.6}, "fit": "1 cell of AlInP₂(100) on 1 of CeO₂(110), with [010] along [1-10], in 20.8 Å² and 50 atoms; the film is strained by −4.1% and −4.7% in the plane and +3.5% along its normal", "values": {"valence_offset_eV": 2.54, "conduction_offset_eV": 1.25, "work_of_separation_J_per_m2": 1.93, "shortest_distance_across_A": 1.78, "interface_dipole_eV": 2.29, "alignment": "staggered (type II), with the lower conduction edge in CeO₂ and the higher valence edge in AlInP₂"}, "standard_errors": {}, "definitions": {"valence_offset_eV": "The film's valence edge less the substrate's.", "conduction_offset_eV": "The film's conduction edge less the substrate's.", "work_of_separation_J_per_m2": "The energy to part the interface into two relaxed slabs, with the film still strained.", "shortest_distance_across_A": "The shortest distance between an atom of the substrate and one of the film.", "interface_dipole_eV": "How far joining raises the film's levels against the substrate's, from where a common vacuum level puts them."}, "search": ["the learned potential PET-MAD, with D3's dispersion, relaxed 32 placings of 2 pairs of endings, and has a work of separation of 2.16 J/m² for this one", "CeO₂ ends, before relaxing and in one cell of its face, in CeO₂, CeO₂ at 1.9 Å", "AlInP₂ ends, before relaxing and in one cell of its face, in AlP, InP at 2.0 Å", "AlInP₂'s indices are on its ordered cell's axes, and its (100) is the (110) face of its parent zincblende"], "other_endings": ["in the same DFT with AlInP₂ ending in InP, AlP at 2.0 Å, which ranks 0.57 J/m² behind: valence offset +2.47 eV, conduction offset +1.18 eV, dipole +2.02 eV and work of separation 1.36 J/m², with a bare ionisation energy of 5.60 eV for AlInP₂ and In–O nearest across (its joined cell's furthest atom, of O, moved 0.33 Å)"], "bonding": "shortest distance across 1.78 Å (Al–O, the film's atom first); contacts within 1.17 times their covalent radii and 0.7 Å of both atoms' shortest: Al–O 4.8 per nm² at 1.78 Å, P–Ce 4.8 per nm² at 2.87 Å", "structure": {"cell_A": [[3.834, 0.0, 0.0], [0.0, 5.422, 0.0], [0.0, 0.0, 51.2]], "symbols": "Ce O O Ce O O Ce O O Ce O O Ce O O Ce O O Ce O O Ce O O Ce O O Ce O O In P Al P In P Al P In P Al P In P Al P In P Al P", "substrate_atoms": 30, "positions_from_the_learned_potential_A": [[1.92, 2.71, 6.63], [3.83, 3.99, 6.51], [0.0, 1.42, 6.5], [0.0, 5.42, 8.27], [1.92, 1.36, 8.38], [1.92, 4.06, 8.38], [1.92, 2.71, 10.34], [3.83, 4.06, 10.29], [0.0, 1.35, 10.29], [3.83, 0.0, 12.2], [1.92, 1.36, 12.2], [1.92, 4.07, 12.2], [1.92, 2.71, 14.12], [3.83, 4.07, 14.12], [0.0, 1.36, 14.12], [0.0, 0.0, 16.04], [1.92, 1.36, 16.04], [1.92, 4.07, 16.04], [1.92, 2.71, 17.95], [0.0, 4.07, 17.95], [3.83, 1.36, 17.95], [0.0, 5.41, 19.84], [1.92, 1.36, 19.92], [1.92, 4.07, 19.86], [1.92, 2.74, 21.77], [3.83, 4.02, 21.7], [0.0, 1.3, 21.99], [0.0, 5.28, 23.69], [1.92, 1.13, 24.43], [1.92, 4.09, 23.47], [3.82, 5.22, 44.11], [1.91, 1.19, 44.7], [1.91, 2.11, 42.51], [3.83, 3.42, 42.42], [3.83, 4.82, 40.34], [1.91, 0.98, 40.4], [1.91, 2.1, 38.31], [3.83, 3.39, 38.31], [3.82, 4.8, 36.24], [1.91, 0.95, 36.24], [1.91, 2.1, 34.17], [3.83, 3.39, 34.17], [3.82, 4.8, 32.1], [1.91, 0.95, 32.1], [1.91, 2.09, 30.01], [3.83, 3.4, 30.05], [3.83, 4.8, 27.97], [1.91, 0.96, 27.97], [1.92, 2.16, 25.86], [0.0, 3.44, 25.92]], "relaxed_positions_A": [[1.92, 2.71, 6.63], [3.83, 3.99, 6.51], [0.0, 1.42, 6.5], [0.0, 5.42, 8.27], [1.92, 1.36, 8.38], [1.92, 4.06, 8.38], [1.92, 2.71, 10.34], [3.83, 4.06, 10.29], [0.0, 1.35, 10.29], [3.83, 0.0, 12.2], [1.92, 1.36, 12.2], [1.92, 4.07, 12.2], [1.92, 2.71, 14.12], [3.83, 4.07, 14.12], [0.0, 1.36, 14.12], [0.0, 0.0, 16.04], [1.92, 1.36, 16.04], [1.92, 4.07, 16.04], [1.92, 2.71, 17.95], [0.0, 4.07, 17.95], [3.83, 1.36, 17.95], [0.0, 5.41, 19.86], [1.92, 1.36, 19.91], [1.92, 4.07, 19.85], [1.92, 2.73, 21.78], [3.83, 4.01, 21.69], [-0.0, 1.31, 21.95], [-0.0, 5.29, 23.68], [1.92, 1.16, 24.35], [1.92, 4.09, 23.46], [3.83, 5.23, 44.11], [1.91, 1.2, 44.7], [1.92, 2.13, 42.52], [3.84, 3.44, 42.43], [3.83, 4.84, 40.35], [1.92, 0.99, 40.4], [1.91, 2.11, 38.32], [3.83, 3.41, 38.32], [3.83, 4.82, 36.25], [1.91, 0.97, 36.25], [1.91, 2.11, 34.18], [3.83, 3.41, 34.18], [3.83, 4.82, 32.11], [1.91, 0.97, 32.11], [1.91, 2.1, 30.01], [3.83, 3.41, 30.05], [3.83, 4.82, 27.98], [1.91, 0.98, 27.93], [1.92, 2.16, 25.82], [-0.0, 3.46, 25.89]], "largest_force_eV_per_A": 0.014}, "run_times": ["structure search with the learned potential PET-MAD and D3 (50 atoms): 177 s on 16 vCPUs (AMD EPYC).", "r²SCAN+rVV10 potentials and edges of a bulk crystal in our DFT code (3 atoms): 14 s on 16 vCPUs (AMD EPYC).", "HSE06 band edges of a bulk crystal in our DFT code (3 atoms): 74 s on 16 vCPUs (AMD EPYC).", "r²SCAN+rVV10 potentials and edges of a bulk crystal in our DFT code (4 atoms): 5 s on 16 vCPUs (AMD EPYC).", "HSE06 band edges of a bulk crystal in our DFT code (4 atoms): 7 s on 16 vCPUs (AMD EPYC).", "r²SCAN+rVV10 relaxation of a slab in our DFT code, 3 runs (30 to 50 atoms): 211 to 489 s each on 16 vCPUs (AMD EPYC).", "r²SCAN+rVV10 single point of a slab in our DFT code, 3 runs (30 to 50 atoms): 49 to 192 s each on 16 vCPUs (AMD EPYC).", "r²SCAN+rVV10 relaxation of a slab in our DFT code, 2 runs (20 atoms): 24 to 30 s each on 16 vCPUs (AMD EPYC).", "r²SCAN+rVV10 single point of a slab in our DFT code, 2 runs (20 atoms): 8 to 11 s each on 16 vCPUs (AMD EPYC)."]}